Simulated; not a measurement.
{"series": "Diffusion of H along the Σ13 (431)[-111] symmetric tilt boundary of metals", "what_changes": "the host", "about": "These values are gathered from the members' own records, and the series may have further members that aren't given here. A pair of members is compared in the methods that have both. The methods disagree on it if two put it in opposite orders, each by more than any stated margin, and it's otherwise too close to tell if one is within that margin. Signs are counted likewise. A percentage is null where the mean size is within the margin. Agreement between methods doesn't show that they're right.", "quantities": [{"quantity": "activation energy in the easiest direction, in eV", "methods_and_checks": ["r²SCAN forms and saddles in the DFT code, from a learned potential's search, with the other methods as single points on those structures, scaled to their own lattices. They're at 0 K, with one defect in a small periodic cell. Each activation energy counts from the lowest state in its own cell, so a boundary that binds the mover can have a higher one than the crystal and still carry more. H, B, C, N and O were made to travel only as interstitials. This sort missed its lab check, of activation energies in metals. Differences between guests in one metal were off by 0.41 eV, or 148% of their measured size. Differences between metals' self-diffusion were off by 0.50 eV, or 54% of their measured size. Most guests' measurements are of the triple product, which includes segregation, and were compared with the route's top over the guest in the perfect crystal. The median of three of our higher-energy boundaries stood for a polycrystal. Each was taken in its easiest direction, though a real polycrystal needs the harder ones too."], "members": [{"member": "Cu (fcc)", "r²SCAN": 0.18, "PBEsol": 0.16, "RPBE": 0.17}, {"member": "Mo (bcc)", "r²SCAN": 0.26, "PBEsol": 0.24, "RPBE": 0.23}, {"member": "W (bcc)", "r²SCAN": 0.29, "PBEsol": 0.29, "RPBE": 0.26}], "agreement": {"margin": 0.05, "all methods": {"on_each_member's_sign": {"agree": 3, "disagree": 0}, "on_each_pair's_order": {"agree": 2, "disagree": 0, "too_close_to_tell": 1}}, "PBEsol against r²SCAN": {"on_each_member's_sign": {"agree": 3, "disagree": 0}, "on_each_pair's_order": {"agree": 2, "disagree": 0, "too_close_to_tell": 1}, "mean_difference": -0.0133, "mean_absolute_difference_as_percent_of_the_mean_size": 5.5, "mean_absolute_difference_in_changes_between_members_as_percent_of_their_mean_size": 18.2}, "RPBE against r²SCAN": {"on_each_member's_sign": {"agree": 3, "disagree": 0}, "on_each_pair's_order": {"agree": 2, "disagree": 0, "too_close_to_tell": 1}, "mean_difference": -0.0233, "mean_absolute_difference_as_percent_of_the_mean_size": 9.6, "mean_absolute_difference_in_changes_between_members_as_percent_of_their_mean_size": 18.2}}}, {"quantity": "segregation energy of the lowest state, in eV (negative where it's bound)", "methods_and_checks": ["r²SCAN forms and saddles in the DFT code, from a learned potential's search, with the other methods as single points on those structures, scaled to their own lattices. They're at 0 K, with one defect in a small periodic cell. Each activation energy counts from the lowest state in its own cell, so a boundary that binds the mover can have a higher one than the crystal and still carry more. H, B, C, N and O were made to travel only as interstitials. This sort missed its lab check, of activation energies in metals. Differences between guests in one metal were off by 0.41 eV, or 148% of their measured size. Differences between metals' self-diffusion were off by 0.50 eV, or 54% of their measured size. Most guests' measurements are of the triple product, which includes segregation, and were compared with the route's top over the guest in the perfect crystal. The median of three of our higher-energy boundaries stood for a polycrystal. Each was taken in its easiest direction, though a real polycrystal needs the harder ones too."], "members": [{"member": "Cu (fcc)", "r²SCAN": -0.2, "PBEsol": -0.18, "RPBE": -0.16}, {"member": "Mo (bcc)", "r²SCAN": -0.78, "PBEsol": -0.82, "RPBE": -0.73}, {"member": "W (bcc)", "r²SCAN": -0.97, "PBEsol": -0.99, "RPBE": -0.92}], "agreement": {"margin": 0.05, "all methods": {"on_each_member's_sign": {"agree": 3, "disagree": 0}, "on_each_pair's_order": {"agree": 3, "disagree": 0}}, "PBEsol against r²SCAN": {"on_each_member's_sign": {"agree": 3, "disagree": 0}, "on_each_pair's_order": {"agree": 3, "disagree": 0}, "mean_difference": -0.0133, "mean_absolute_difference_as_percent_of_the_mean_size": 4.1, "mean_absolute_difference_in_changes_between_members_as_percent_of_their_mean_size": 7.8}, "RPBE against r²SCAN": {"on_each_member's_sign": {"agree": 3, "disagree": 0}, "on_each_pair's_order": {"agree": 3, "disagree": 0}, "mean_difference": 0.0467, "mean_absolute_difference_as_percent_of_the_mean_size": 7.2, "mean_absolute_difference_in_changes_between_members_as_percent_of_their_mean_size": 1.3}}}, {"quantity": "activation energy in the easiest direction less the perfect crystal's, in eV", "methods_and_checks": ["r²SCAN forms and saddles in the DFT code, from a learned potential's search, with the other methods as single points on those structures, scaled to their own lattices. They're at 0 K, with one defect in a small periodic cell. Each activation energy counts from the lowest state in its own cell, so a boundary that binds the mover can have a higher one than the crystal and still carry more. H, B, C, N and O were made to travel only as interstitials. This sort missed its lab check, of activation energies in metals. Differences between guests in one metal were off by 0.41 eV, or 148% of their measured size. Differences between metals' self-diffusion were off by 0.50 eV, or 54% of their measured size. Most guests' measurements are of the triple product, which includes segregation, and were compared with the route's top over the guest in the perfect crystal. The median of three of our higher-energy boundaries stood for a polycrystal. Each was taken in its easiest direction, though a real polycrystal needs the harder ones too."], "members": [{"member": "Cu (fcc)", "r²SCAN": -0.18, "PBEsol": -0.24, "RPBE": -0.15}, {"member": "Mo (bcc)", "r²SCAN": 0.09, "PBEsol": 0.08, "RPBE": 0.07}, {"member": "W (bcc)", "r²SCAN": 0.07, "PBEsol": 0.08, "RPBE": 0.06}], "agreement": {"margin": 0.05, "all methods": {"on_each_member's_sign": {"agree": 3, "disagree": 0}, "on_each_pair's_order": {"agree": 2, "disagree": 0, "too_close_to_tell": 1}}, "PBEsol against r²SCAN": {"on_each_member's_sign": {"agree": 3, "disagree": 0}, "on_each_pair's_order": {"agree": 2, "disagree": 0, "too_close_to_tell": 1}, "mean_difference": -0.02, "mean_absolute_difference_as_percent_of_the_mean_size": 23.5, "mean_absolute_difference_in_changes_between_members_as_percent_of_their_mean_size": 25.9}, "RPBE against r²SCAN": {"on_each_member's_sign": {"agree": 3, "disagree": 0}, "on_each_pair's_order": {"agree": 2, "disagree": 0, "too_close_to_tell": 1}, "mean_difference": 0.0, "mean_absolute_difference_as_percent_of_the_mean_size": 17.6, "mean_absolute_difference_in_changes_between_members_as_percent_of_their_mean_size": 18.5}}}, {"quantity": "activation energy of that mover's dilute flux in the easiest direction less the perfect crystal's, in eV (with the segregation energy counted)", "methods_and_checks": ["r²SCAN forms and saddles in the DFT code, from a learned potential's search, with the other methods as single points on those structures, scaled to their own lattices. They're at 0 K, with one defect in a small periodic cell. Each activation energy counts from the lowest state in its own cell, so a boundary that binds the mover can have a higher one than the crystal and still carry more. H, B, C, N and O were made to travel only as interstitials. This sort missed its lab check, of activation energies in metals. Differences between guests in one metal were off by 0.41 eV, or 148% of their measured size. Differences between metals' self-diffusion were off by 0.50 eV, or 54% of their measured size. Most guests' measurements are of the triple product, which includes segregation, and were compared with the route's top over the guest in the perfect crystal. The median of three of our higher-energy boundaries stood for a polycrystal. Each was taken in its easiest direction, though a real polycrystal needs the harder ones too."], "members": [{"member": "Cu (fcc)", "r²SCAN": -0.38, "PBEsol": -0.42, "RPBE": -0.3}, {"member": "Mo (bcc)", "r²SCAN": -0.69, "PBEsol": -0.74, "RPBE": -0.66}, {"member": "W (bcc)", "r²SCAN": -0.9, "PBEsol": -0.9, "RPBE": -0.85}], "agreement": {"margin": 0.05, "all methods": {"on_each_member's_sign": {"agree": 3, "disagree": 0}, "on_each_pair's_order": {"agree": 3, "disagree": 0}}, "PBEsol against r²SCAN": {"on_each_member's_sign": {"agree": 3, "disagree": 0}, "on_each_pair's_order": {"agree": 3, "disagree": 0}, "mean_difference": -0.03, "mean_absolute_difference_as_percent_of_the_mean_size": 4.6, "mean_absolute_difference_in_changes_between_members_as_percent_of_their_mean_size": 9.6}, "RPBE against r²SCAN": {"on_each_member's_sign": {"agree": 3, "disagree": 0}, "on_each_pair's_order": {"agree": 3, "disagree": 0}, "mean_difference": 0.0533, "mean_absolute_difference_as_percent_of_the_mean_size": 8.1, "mean_absolute_difference_in_changes_between_members_as_percent_of_their_mean_size": 9.6}}}]}